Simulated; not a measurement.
{"title": "Ordered monolayers of R–PO(OH)₂ (R = phenyl) on bare Rh(111)", "method": "Plane-wave PAW DFT in VASP 6.6.1, at 0 K with no vibrations. rev-vdW-DF2 relaxed the structures, and r²SCAN+rVV10, optB88-vdW and BEEF-vdW are single points on those. The three vdW-DFs use VASP's recommended PAW datasets at 500 eV, and r²SCAN+rVV10 harder ones at 600 eV. The single points have real-space projectors, a dipole correction and on a metal a finer mesh of k-points than the relaxations. Smearing is Gaussian, of 0.15 eV on a metal and otherwise 0.03, and energies are extrapolated to none. At each density, rigid molecules with extended chains were packed from random starts, the learned potential PET-MAD-S with D3 relaxed and varied the best of those, and DFT relaxed the lowest few. The free molecule is the lowest of up to four conformers, with its chain extended. A second search on the potential began from the lowest arrangements of the heads and their protons that it had found with ethyl tails. Further searches started with a ring lying flat on the face, and at each density also with an upright molecule beside it. That one was free to leave the face.", "known_errors": "This kind of calculation missed our marks against measured monolayers, each of which was compared at its measured density, or else at the one with the lowest energy per molecule. For 33 layers the change of work function was off by 0.5 to 0.6 eV (69 to 87%, by the functional), mostly too negative, which is about as poor as guessing one value. Only 8 of those were measured from a clean face, and there rev-vdW-DF2 was off by 0.4 eV (56%). The tilts of 22 were off by 23° (109%), mostly too large. The thicknesses of 13 were off by 18%, and the densities of 18 by 19%, both mostly too small. The energies are unchecked. A second, harder search of 55 random layers found a packing over 0.1 eV lower for 3 of them, by up to 0.3 eV (16%). It moved their changes of work function, which depend strongly on the packing, by about 0.14 eV (12%) on average, and by up to 1.6 eV. Finer k-points moved 16 layers' energies by at most 0.02 eV (0.3% on average). The layer is a perfect crystal with at most three molecules in its cell, on a flat face. So small a cell can space the heads unevenly, which overstates a layer's crowding. A real layer has disordered chains, domains and pinholes, and may rebuild the face, as thiolates do on Cu, Ag and Au by binding adatoms. The search started from the stated form of the head, with acidic protons free to move, so another form may be lower. No barrier to forming the layer, or to its falling apart, was calculated. The energies leave out the entropy that a gas loses on binding, and any solvent, so they don't by themselves say which density forms. ", "face": {"name": "bare Rh(111)", "made": "The slab was cut from the bulk crystal, with 4 atomic layers. The lowest 2 are held at the bulk's places. It keeps the lattice constants of r²SCAN+rVV10, and was relaxed again in each layer's own cell.", "caveat": "In r²SCAN+rVV10 this slab is slightly lower with weak magnetic moments, which are probably an artefact of the functional."}, "molecule": {"formula": "C₆H₇O₃P", "smiles": "OP(=O)(O)c1ccccc1", "R": "phenyl"}, "equation": "R–PO(OH)₂ → RPO₃H* + ½ H₂", "notation": "* marks what is on the face, and a negative energy is downhill from the clean face and the gas. A tilt is from the face's normal, and the thickness runs from the clean face's highest atom to each molecule's highest, both other than H, and is averaged over the cell's molecules. The change of work function is that of the vacuum level over the face, against that under the slab.", "layers": [{"molecules_per_nm²": 4.6, "area_per_molecule_Å²": 21.7, "molecules_in_the_cell": 2, "k_points": "5×9", "energy_of_the_equation_per_molecule_eV": {"rev-vdW-DF2": -1.75, "r²SCAN+rVV10": -2.11, "optB88-vdW": -2.0, "BEEF-vdW": -1.04}, "energy_per_area_in_rev-vdW-DF2_eV_per_nm²": -8.0, "change_of_work_function_eV": {"rev-vdW-DF2": -2.38, "r²SCAN+rVV10": -2.31, "optB88-vdW": -2.34, "BEEF-vdW": -2.16}, "work_function_of_the_clean_slab_eV": {"rev-vdW-DF2": 5.46, "r²SCAN+rVV10": 5.25, "optB88-vdW": 5.46, "BEEF-vdW": 5.36}, "tilt_of_each_tail_degrees": [15, 9], "thickness_Å": 7.2, "each_molecule's_bonds_to_the_face_Å": ["O–Rh 2.11, O–Rh 2.14", "O–Rh 2.12, O–Rh 2.20, O–Rh 2.48"], "packings_relaxed_with_the_potential": 240, "DFT's_other_packings_above_it_eV_per_molecule": [0.01, 0.05, 0.08]}, {"molecules_per_nm²": 4.02, "area_per_molecule_Å²": 24.9, "molecules_in_the_cell": 2, "k_points": "6×6", "energy_of_the_equation_per_molecule_eV": {"rev-vdW-DF2": -1.86, "r²SCAN+rVV10": -2.15, "optB88-vdW": -2.12, "BEEF-vdW": -1.33}, "energy_per_area_in_rev-vdW-DF2_eV_per_nm²": -7.5, "change_of_work_function_eV": {"rev-vdW-DF2": -1.72, "r²SCAN+rVV10": -1.65, "optB88-vdW": -1.67, "BEEF-vdW": -1.5}, "work_function_of_the_clean_slab_eV": {"rev-vdW-DF2": 5.45, "r²SCAN+rVV10": 5.24, "optB88-vdW": 5.45, "BEEF-vdW": 5.36}, "tilt_of_each_tail_degrees": [28, 31], "thickness_Å": 6.9, "each_molecule's_bonds_to_the_face_Å": ["O–Rh 2.10, O–Rh 2.15", "O–Rh 2.09, O–Rh 2.16"], "packings_relaxed_with_the_potential": 239, "DFT's_other_packings_above_it_eV_per_molecule": [0.0, 0.01, 0.07]}, {"molecules_per_nm²": 3.22, "area_per_molecule_Å²": 31.1, "molecules_in_the_cell": 2, "k_points": "5×6", "energy_of_the_equation_per_molecule_eV": {"rev-vdW-DF2": -2.2, "r²SCAN+rVV10": -2.55, "optB88-vdW": -2.26, "BEEF-vdW": -1.18}, "energy_per_area_in_rev-vdW-DF2_eV_per_nm²": -7.1, "change_of_work_function_eV": {"rev-vdW-DF2": -0.26, "r²SCAN+rVV10": -0.15, "optB88-vdW": -0.23, "BEEF-vdW": -0.06}, "work_function_of_the_clean_slab_eV": {"rev-vdW-DF2": 5.46, "r²SCAN+rVV10": 5.25, "optB88-vdW": 5.47, "BEEF-vdW": 5.37}, "tilt_of_each_tail_degrees": [91, 61], "thickness_Å": 5.1, "each_molecule's_bonds_to_the_face_Å": ["O–Rh 2.04, O–Rh 2.08, C–Rh 2.14, C–Rh 2.15, C–Rh 2.17, C–Rh 2.20, C–Rh 2.26, C–Rh 2.29", "O–Rh 2.22"], "packings_relaxed_with_the_potential": 189, "doubts": ["Some of these results are doubtful; see the notes after them."], "notes_on_the_results": {"doubts": ["A ring has leant over, and binds the metal through its own carbons, so its values are unlike an upright layer's, which in BEEF-vdW is often the lower.", "A proton has passed between the cell's heads, which hold 0 and 2 acidic H, so the equation gives only their average form."]}}], "between_the_densities": {"molecules_per_nm²_with_the_lowest_energy_per_molecule": {"rev-vdW-DF2": 3.22, "r²SCAN+rVV10": 3.22, "optB88-vdW": 3.22, "BEEF-vdW": 4.02}, "one_density_is_within_0.05_eV_of_the_lowest_in_every_method": false, "energy_of_each_added_molecule_eV": {"from 3.22 to 4.02 per nm²": {"rev-vdW-DF2": -0.5, "r²SCAN+rVV10": -0.5, "optB88-vdW": -1.6, "BEEF-vdW": -1.9}, "from 4.02 to 4.60 per nm²": {"rev-vdW-DF2": -1.0, "r²SCAN+rVV10": -1.9, "optB88-vdW": -1.1, "BEEF-vdW": 1.0}}, "note": "An added molecule's energy is a small difference between two layers, which magnifies their errors several times."}, "structure_of_one_layer": {"molecules_per_nm²": 4.6, "cell_Å": [[-6.696, -6.959, 0.0], [4.018, -2.32, 0.0], [0.0, 0.0, 36.0]], "atoms_Å": ["Rh 2.68 -3.09 1.00 held", "Rh 0.00 -1.55 3.19 held", "Rh 1.34 -2.32 5.37", "Rh 2.68 -3.09 7.56", "Rh 0.00 -3.09 1.00 held", "Rh 1.34 -3.87 3.19 held", "Rh -1.34 -2.32 5.38", "Rh -0.01 -3.11 7.55", "Rh -2.68 -7.73 1.00 held", "Rh -5.36 -6.19 3.19 held", "Rh -4.02 -6.96 5.38", "Rh -2.68 -7.73 7.55", "Rh 1.34 -0.77 1.00 held", "Rh 2.68 -1.55 3.19 held", "Rh -0.01 -0.00 5.37", "Rh 1.33 -0.78 7.52", "Rh -1.34 -5.41 1.00 held", "Rh 0.00 -6.19 3.19 held", "Rh -2.68 -4.64 5.35", "Rh -1.34 -5.41 7.47", "Rh -4.02 -5.41 1.00 held", "Rh -2.68 -6.19 3.19 held", "Rh -1.34 -6.97 5.35", "Rh -4.00 -5.39 7.55", "Rh -2.68 -3.09 1.00 held", "Rh -1.34 -3.87 3.19 held", "Rh 0.00 -4.64 5.34", "Rh -2.68 -3.12 7.54", "O -6.63 -5.41 9.69", "P -5.29 -5.86 10.27", "O -4.06 -5.20 9.65", "O -5.17 -7.45 10.14", "C -5.32 -5.48 12.02", "C -5.75 -4.20 12.41", "C -5.76 -3.85 13.76", "C -5.35 -4.77 14.73", "C -4.93 -6.05 14.34", "C -4.92 -6.41 12.99", "H -4.19 -7.74 10.07", "H -6.09 -3.48 11.65", "H -6.12 -2.87 14.07", "H -5.36 -4.50 15.79", "H -4.61 -6.78 15.09", "H -4.61 -7.41 12.70", "O -4.04 -1.04 9.73", "P -2.65 -1.42 10.27", "O -1.46 -0.70 9.67", "O -2.50 -3.00 10.01", "C -2.63 -1.15 12.04", "C -3.80 -1.30 12.81", "C -3.76 -1.09 14.19", "C -2.57 -0.72 14.81", "C -1.40 -0.56 14.05", "C -1.43 -0.78 12.67", "H -1.50 -3.25 10.02", "H -4.74 -1.57 12.32", "H -4.67 -1.20 14.78", "H -2.54 -0.55 15.89", "H -0.47 -0.27 14.53", "H -0.53 -0.67 12.07"]}, "run_times": ["rev-vdW-DF2 relaxation of a molecule in VASP, with the learned potential PET-MAD-S choosing the steps, 2 runs (17 atoms): 363 to 450 s each on 32 vCPUs (AMD EPYC, Intel Xeon).", "single points of a molecule in VASP, in rev-vdW-DF2, optB88-vdW, BEEF-vdW (17 atoms): 207 s on 32 vCPUs (Intel Xeon).", "single points of a molecule in VASP, in r²SCAN+rVV10 (17 atoms): 248 s on 32 vCPUs (AMD EPYC).", "rev-vdW-DF2 relaxation of a molecule in VASP, with the learned potential PET-MAD-S choosing the steps (2 atoms): 160 s on 8 vCPUs (AMD EPYC).", "single points of a molecule in VASP, in rev-vdW-DF2, optB88-vdW, BEEF-vdW (2 atoms): 206 s on 8 vCPUs (AMD EPYC).", "single points of a molecule in VASP, in r²SCAN+rVV10 (2 atoms): 183 s on 8 vCPUs (AMD EPYC).", "search over packings with the learned potential PET-MAD-S and D3, 17 runs (52 to 72 atoms): 249 to 842 s each on 32 vCPUs (AMD EPYC, Intel Xeon).", "rev-vdW-DF2 relaxation in VASP, with the learned potential PET-MAD-S choosing the steps, 9 runs (60 to 72 atoms): 1,094 to 5,275 s each on 32 vCPUs (AMD EPYC, Intel Xeon).", "rev-vdW-DF2 relaxation in VASP, with the learned potential PET-MAD-S choosing the steps, 12 runs (20 to 40 atoms): 1,240 to 5,145 s each on 16 vCPUs (AMD EPYC, Intel Xeon).", "single points in VASP, in rev-vdW-DF2, optB88-vdW, BEEF-vdW, 5 runs (60 to 72 atoms): 3,440 to 5,188 s each on 32 vCPUs (AMD EPYC, Intel Xeon).", "single points in VASP, in rev-vdW-DF2, optB88-vdW, BEEF-vdW, 5 runs (28 to 40 atoms): 5,186 to 5,940 s each on 16 vCPUs (AMD EPYC, Intel Xeon).", "single points in VASP, in r²SCAN+rVV10, 6 runs (28 to 72 atoms): 5,579 to 12,862 s each on 32 vCPUs (AMD EPYC, Intel Xeon).", "single points in VASP, in rev-vdW-DF2, with spin, 3 runs (60 to 72 atoms): 1,574 to 2,954 s each on 32 vCPUs (AMD EPYC).", "search over packings with the learned potential PET-MAD-S and D3, 7 runs (32 to 36 atoms): 199 to 328 s each on 16 vCPUs (AMD EPYC)."]}